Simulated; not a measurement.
{"property": "how strain changes a point defect's energies", "host": "monoclinic HfO2", "formula": "HfO2", "defect": "F on a site of O paired with Mg on a site of Hf", "symbol": "F_O–Mg_Hf", "method": "Plane-wave PAW DFT, in a supercell of 144 sites with one k-point away from Γ, Gaussian smearing of 0.01 eV and no symmetry, at 0 K and without vibrations, dispersion or spin–orbit coupling. Each charge starts from its own lowest site, structure and spin, which a search of many sites, rebonded shapes and random moves had found in r²SCAN and HSE06, without strain and with an older build. HSE06 relaxed the atoms to 0.005 eV/Å without strain, and to 0.01 at each strain of the series. DD-r²SCAN and r²SCAN each moved the atoms again, without strain. Each method has its own lattice and elastic constants, and its cutoff's middle is 510 eV in HSE06, 570 eV in DD-r²SCAN and 570 eV in r²SCAN. DD-r²SCAN is a dielectric-dependent global hybrid on r²SCAN, whose 22.0% of exact exchange is the inverse of r²SCAN's optical permittivity. Each relaxed cell was searched for lower electronic states. A strained one starts from the unstrained structure and magnetic order, so another form may come lower under strain. Dipoles come from the stress less the perfect supercell's, averaged over the defect's own symmetry. Charged formation energies have Kumagai and Oba's correction, with r²SCAN's static permittivity and its slope in the strain. Their dipoles take the band edge's own slope, in place of the program's estimated offset.", "known_error": "Against measurements, and as a share of their mean size, HSE06 missed the volumes of 12 dopants in Si, Ge, GaAs and diamond by 20% on average, the pressure shifts of 16 levels in Si, Ge, GaAs and InP by 19%, and the traceless dipoles of 6 defects in Si and diamond by 26%, with every clear sign right. Most of those levels' shifts are largely the band's own. No other host was checked, and so no oxide or nitride.", "definitions": "Strain and stress are positive in tension. The conventional cell's a lies along x and its b in the plane of x and y, and tensors are listed as xx, yy, zz, yz, xz and xy. The elastic dipole is minus the formation energy's slope in the strain, with the atoms' chemical potentials fixed. The relaxation volume is that energy's slope in the pressure, where 1 Å³ is 6.24 meV/GPa. It's the crystal's change of volume at a fixed number of sites. An atom's listed neighbours are only its nearest, and may leave out bonds that are over about a tenth longer. A charged defect's values depend on where its electrons go, and have the Fermi level tied to the valence band's top unless they name the conduction band. Where a strain splits either edge, dipoles and slopes take its mean, while the series takes the highest valence state and the lowest conduction one. Under biaxial strain the crystal is a film on the named plane with a free face, and under uniaxial stress a bar along the named direction with free sides, both by linear elasticity. The values hold only for the printed form and its copies under the host's symmetry. Any form on an unlike site or along an unlike bond wasn't strained, though it can lie close in energy and have slopes of the other sign.", "notes": ["By the search it can also take the charge +1, at which it wasn't strained."], "host_crystal": {"space_group": "P2_1/c", "a_b_c_Å": {"HSE06": [5.127, 5.174, 5.302], "DD-r²SCAN": [5.102, 5.164, 5.274], "r²SCAN": [5.113, 5.182, 5.295]}, "β_in_HSE06_degrees": 99.6, "volume_per_atom_Å3": {"HSE06": 11.56, "DD-r²SCAN": 11.42, "r²SCAN": 11.53}, "bulk_modulus_GPa": {"HSE06": 209, "DD-r²SCAN": 202, "r²SCAN": 195}, "elastic_constants_in_HSE06_GPa": {"C11": 358, "C12": 180, "C13": 107, "C15": 45, "C22": 421, "C23": 174, "C25": -9, "C33": 305, "C35": 2, "C44": 97, "C46": -11, "C55": 101, "C66": 141}, "band_gap_eV": {"HSE06": 5.72, "DD-r²SCAN": 6.59, "r²SCAN": 4.59}, "gap_under_pressure_meV_per_GPa": {"HSE06": 0.4, "DD-r²SCAN": 7.8, "r²SCAN": 5.4}, "dipole_to_add_per_unit_charge_for_the_conduction_band_in_HSE06_eV": [0.9, 1.7, -2.1, 0.0, -2.7, 0.0]}, "states": [{"charge": -1, "net_spin_μB": 0, "structure_in_HSE06": {"point_group_within_0.1_Å": "1", "in_words": "One Mg has 5 O at 2.01 to 2.24 Å and 1 F at 2.20 Å, and lies 0.20 Å from a site of Hf, which in the perfect crystal has 7 neighbours at a mean 2.15 Å. One F has 2 Hf at 2.13 to 2.23 Å, 1 Mg at 2.20 Å and 1 O at 2.54 Å, and lies on a site of O, which in the perfect crystal has 3 neighbours at a mean 2.08 Å.", "nearest_atoms_Å": ["Mg -0.60 -0.83 0.40", "F 0.61 0.81 -0.42", "O 1.17 -1.76 0.58", "O 0.18 0.04 2.17", "Hf 2.39 1.96 -0.14", "O -1.73 -2.26 1.51", "O -1.28 -2.15 -1.15", "Hf -0.20 1.50 -2.38", "O -2.22 0.45 1.29", "O 1.55 2.57 -2.00"]}, "Bader_charges_and_volumes_in_HSE06": "Mg +1.78 e and 4.9 Å³; F -0.83 e and 12.3 Å³; the perfect host's Hf +2.77 e and 9.8 Å³; the perfect host's O -1.39 e and 12.5 Å³", "elastic_dipole_eV": {"HSE06": [3.3, -3.1, -0.9, -0.9, 0.2, 1.0], "DD-r²SCAN": [3.8, -4.0, 0.6, -0.8, -0.2, 1.0], "r²SCAN": [3.6, -3.7, 0.3, -0.7, 0.0, 1.0]}, "relaxation_volume_Å3": {"HSE06": 0.4, "DD-r²SCAN": 1.4, "r²SCAN": 1.2}, "relaxation_volume_with_the_Fermi_level_at_the_conduction_band_Å3": {"HSE06": 0.3, "DD-r²SCAN": 0.1, "r²SCAN": 0.3}, "slopes_of_the_formation_energy": {"meV_per_%_of_biaxial_strain": {"(0 0 1)": {"HSE06": -9, "DD-r²SCAN": 7, "r²SCAN": 4}}, "meV_per_%_of_strain_under_uniaxial_stress": {"[1 0 0]": {"HSE06": -46, "DD-r²SCAN": -54, "r²SCAN": -51}}}}], "agreement_of_the_methods": "Each of the defect's volumes and slopes has 3 methods. Of the 3 that aren't close to zero, they differ on the sign of 1 (the biaxial slope for the charge -1 on (0 0 1)), and their range is a median 71% of the largest size.", "series_in_HSE06": {"hydrostatic_pressure": {"volume_change_%": [-1.5, 0.0, 1.5], "pressure_GPa": [3.05, 0.0, -3.16], "band_gap_eV": [5.732, 5.718, 5.723], "charge_-1": {"change_in_formation_energy_meV": [18, 0, -4], "mean_distance_from_Mg_to_its_5_nearest_O_Å": [2.125, 2.132, 2.14], "mean_distance_from_F_to_its_2_nearest_Hf_Å": [2.177, 2.183, 2.189]}}, "biaxial_strain_on_(0 0 1)": {"strain_%": [-2.0, -1.0, 0.0, 1.0, 2.0], "stress_GPa": [-8.91, -4.41, 0.0, 4.24, 8.28], "volume_change_per_unit_strain": 1.08, "band_gap_eV": [5.882, 5.782, 5.718, 5.67, 5.63], "rise_of_the_valence_top_beyond_its_mean_slope_meV": [-37, -8, 0, -7, -28], "charge_-1": {"change_in_formation_energy_meV": [14, 6, 0, -12, -32], "mean_distance_from_Mg_to_its_5_nearest_O_Å": [2.104, 2.118, 2.132, 2.144, 2.155], "mean_distance_from_F_to_its_2_nearest_Hf_Å": [2.189, 2.187, 2.183, 2.178, 2.172]}}, "uniaxial_stress_along_[1 0 0]": {"strain_%": [-1.0, 0.0, 1.0], "stress_GPa": [-2.48, 0.0, 2.59], "volume_change_per_unit_strain": 0.49, "band_gap_eV": [5.737, 5.718, 5.7], "charge_-1": {"change_in_formation_energy_meV": [46, 0, -47], "mean_distance_from_Mg_to_its_5_nearest_O_Å": [2.13, 2.132, 2.135], "mean_distance_from_F_to_its_2_nearest_Hf_Å": [2.184, 2.183, 2.182]}}}, "run_times": ["HSE06 relaxation and search for lower states of the perfect supercell, in the DFT code (144 atoms): 42 s on one H200.", "HSE06 relaxation and search for lower states, in the DFT code (144 atoms): 2,218 s on 16 vCPUs (Intel Xeon 6975P-C).", "HSE06 relaxations and searches for lower states under strain of the perfect supercell, in the DFT code, 2 runs (144 atoms): 76 to 92 s each on one H200.", "HSE06 relaxations and searches for lower states under strain of the perfect supercell, in the DFT code (144 atoms): 138 s on one H100.", "HSE06 relaxations and searches for lower states under strain, in the DFT code (144 atoms): 10,897 s on 16 vCPUs (AMD EPYC).", "DD-r²SCAN relaxation and search for lower states of the perfect supercell, in the DFT code (144 atoms): 56 s on one H200.", "DD-r²SCAN relaxation and search for lower states, in the DFT code (144 atoms): 56 s on one H100.", "r²SCAN relaxation and search for lower states of the perfect supercell, in the DFT code (144 atoms): 178 s on 16 vCPUs (AMD EPYC).", "r²SCAN relaxation and search for lower states, in the DFT code (144 atoms): 166 s on 16 vCPUs (AMD EPYC)."]}